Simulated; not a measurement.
{"property": "nucleation of a metal on a surface: a small cluster, flat against heaped", "metal": "In", "atoms": 3, "substrate": "Mo(110), with half a layer of O in threefold hollows (2×1)", "series": ["In clusters on Mo(110), with half a layer of O in threefold hollows (2×1), by the number of atoms", "Clusters of 3 atoms on Mo(110), with half a layer of O in threefold hollows (2×1), by the metal", "Clusters of 3 In atoms, by the substrate"], "slab": "The slab was cut from the bulk crystal, with 4 atomic layers. The lowest 2 are held at the bulk's places. Its cell has 72 atoms. The pattern of O is borrowed from W(110).", "method": "Plane-wave PAW DFT, with a dipole correction, a 3×3 k-mesh and 0.15 eV of Gaussian smearing, from which the energies are extrapolated to none. r²SCAN+rVV10 (cutoff 570 eV) chose the structures. RPBE (510 eV) and PBEsol (510 eV) relaxed those again wherever they give a value, with no wider search. All are on r²SCAN+rVV10's lattice. In the DFT code each final energy had a search for lower electronic states with collinear spins, which doesn't try every magnetic order. There is no spin–orbit, zero-point or thermal term, and no vibrations were calculated. The free atom is in each method's lowest state, which needn't be the real atom's.", "search": "The learned potentials PET-MAD-S v1.6.0 and PET-OMat-S v1.0.0 (with D3) and a third one relaxed 346 random, grown and altered starts, and any that split or came within 4.3 Å of its periodic image was dropped. r²SCAN+rVV10 at 450 eV on a 2×2 k-mesh shifted off Γ began to relax 10 of their low structures, and went on with 5, of which 1 had the full settings. A potential also chose some of the relaxations' steps, but every structure here ends on DFT's own forces (at most 0.06 eV/Å, or 0.08 in the other relaxed methods).", "definitions": "A cluster is heaped if an atom sits on top of others, or stands over 1.2 Å above one and clearly further from the slab, so an upright one counts. Any other is called flat, and can be tilted, puckered or even three-dimensional. Either may be a saddle. One under which a bond of the slab has parted counts apart, as reacted. Reactions, alloying and defects weren't searched for. But for their difference, the energies are of the lower of flat and heaped, and a positive binding is a gain.", "known_errors": "This method missed our own marks against measurements. In r²SCAN+rVV10, dimers' binding on metals had a median error of 47% (0.09 eV; always guessing the measured median gives 34%), too strong in 6 of 14, with the right sign in 10 of 11 changes over 0.1 eV. Lone atoms' binding, nearly all on metals, had a median error of 26% (0.53 eV; always guessing the measured median gives 15%), too strong in 21 of 26, with the right sign in 48 of 62 changes over 0.1 eV. Whether the flat cluster of six is the lower gave the observed wetting in 50 of 59 pairs, and wrongly said 'wets' in 9 and 'does not wet' in 0, while guessing that metals alone are wetted gets 50. No nitride, silica or passivated face was among these. A search of twice the effort from another seed, on 25 random pairs of this sort, ended over 0.1 eV lower for 8 of 129 structures and as much higher for 1 (by at most 1.2 eV, or 11% of that one's binding against free atoms). It found 6 forms that the first hadn't, and missed 3. With a denser mesh (and a metal one layer thicker) or a wider sheet, the binding per atom of 12 clusters of four against free atoms moved by at most 0.09 eV (2%). Heaped less flat moved by at most 0.11 eV (10% of its mean size), but for one case whose new search missed the lowest heap, by 2.0 eV.", "energies_eV": {"binding per atom, against lone adatoms": {"r²SCAN+rVV10": 0.11, "RPBE": 0.01, "PBEsol": 0.1}, "binding of the last atom, against a lone adatom": {"r²SCAN+rVV10": 0.17, "RPBE": -0.01, "PBEsol": 0.14}, "binding per atom, against free atoms": {"r²SCAN+rVV10": 2.85, "RPBE": 2.05, "PBEsol": 2.83}}, "agreement_on_the_sign": {"binding per atom, against lone adatoms": "too close to tell, as a value is within 0.04 eV of zero"}, "forms_not_found": {"heaped": "Of the heaped structures that r²SCAN+rVV10 followed, 1 became flat."}, "structures_in_r²SCAN+rVV10": {"surface_cell_ang": [[10.89, 0.0], [-3.63, 10.27]], "flat": {"shape": "a line", "raised_atoms": 0, "distances_between_neighbours_ang": [3.04, 3.04], "each_atom's_nearest_in_the_slab_ang": ["O 2.56", "O 2.47", "O 2.54"], "heights_over_the_clean_slab's_highest_atom_but_H_ang": [1.46, 1.44, 1.46], "largest_move_of_a_slab_atom_but_H_ang": 0.11, "bader_charge_e": 1.03, "atoms'_Hirshfeld_moments_muB": [0.0, 0.0, 0.0], "moment_of_the_cell_muB": 0.0, "work_function_eV": 4.46, "binding_within_the_cluster_lifted_off_and_frozen_eV": 2.81, "binding_of_that_frozen_cluster_to_the_slab_eV": 5.74, "distance_to_its_periodic_image_ang": 4.8, "atoms_from_its_middle_ang": ["In 1.01 -2.86 0.01", "In -0.03 -0.01 -0.01", "In -0.97 2.88 0.01"], "nearest_slab_atoms_ang": ["O -2.03 -0.53 -1.38", "O -2.93 2.05 -1.39", "O -1.13 -3.10 -1.39", "Mo 0.24 -4.02 -2.61", "Mo 0.14 3.84 -2.62", "Mo -0.66 -1.45 -2.60", "Mo 1.04 1.27 -2.60", "Mo -2.46 3.71 -2.59", "Mo 1.94 -1.29 -2.61", "Mo -1.56 1.12 -2.60", "Mo 2.85 -3.88 -2.58"]}}, "lone_adatom": {"binding_against_the_free_atom_eV": {"r²SCAN+rVV10": 2.74, "RPBE": 2.04, "PBEsol": 2.72}, "in_r²SCAN+rVV10": {"each_atom's_nearest_in_the_slab_ang": ["O 2.48"], "heights_over_the_clean_slab's_highest_atom_but_H_ang": [1.46], "largest_move_of_a_slab_atom_but_H_ang": 0.12, "bader_charge_e": 0.47, "atoms'_Hirshfeld_moments_muB": [0.0], "moment_of_the_cell_muB": 0.0, "work_function_eV": 4.76}}, "free_atom's_unpaired_electrons": {"r²SCAN+rVV10": 1.0, "RPBE": 1.0, "PBEsol": 1.0}, "clean_slab_in_r²SCAN+rVV10": {"work_function_eV": 5.16}, "other_runs": "Those of the lone adatom, the clean slab and the other references are in this pair's record of two atoms, and each smaller cluster's in its own.", "run_times": ["relaxations with a learned potential, and not DFT, 3 runs (75 atoms): 1 to 18 s each on one shared H100.", "search for a cluster's structures on the learned potential PET-MAD-S v1.6.0 (75 atoms): 242 s on 8 vCPUs (Intel Xeon).", "search for a cluster's structures on the learned potential PET-OMat-S v1.0.0 (75 atoms): 503 s on 8 vCPUs (Intel Xeon).", "r²SCAN+rVV10 points of a first look at a cluster, in the DFT code, 6 runs (75 atoms): 10 to 12 s each on one H100.", "r²SCAN+rVV10 points of a first look at a cluster (first steps chosen on PET-MAD-S v1.6.0, corrected to them), in the DFT code, 3 runs (75 atoms): 18 to 20 s each on one H100.", "r²SCAN+rVV10 points of a first look at a cluster (first steps chosen on PET-OMat-S v1.0.0, corrected to them), in the DFT code (75 atoms): 18 s on one H100.", "r²SCAN+rVV10 points that relax a cluster (first steps chosen on PET-MAD-S v1.6.0, corrected to them), in the DFT code (75 atoms): 34 s on one H100.", "r²SCAN+rVV10 points that relax a cluster, with the search for lower states (first steps chosen on PET-MAD-S v1.6.0, corrected to them), in the DFT code (75 atoms): 50 s on one H100.", "RPBE points that relax a cluster, with the search for lower states (first steps chosen on PET-MAD-S v1.6.0, corrected to them), in the DFT code (75 atoms): 37 s on one H100.", "PBEsol points that relax a cluster, with the search for lower states (first steps chosen on PET-MAD-S v1.6.0, corrected to them), in the DFT code (75 atoms): 32 s on one H100.", "r²SCAN+rVV10 single points of a cluster lifted off its slab, with the search for lower states, in the DFT code (3 atoms): 10 s on one H100."]}